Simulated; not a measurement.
{"series": "Wet etching by H₃O⁺ (hydrolysis), with 3 further water molecules: Si(OH)₃ bound to SiH₃ through a bridge", "what_changes": "the bridge", "about": "These values are gathered from the members' own records, and the series may have further members that aren't given here. A pair of members is compared in the methods that have both. The methods disagree on it if two put it in opposite orders, each by more than any stated margin, and it's otherwise too close to tell if one is within that margin. Signs are counted likewise. A percentage is null where the mean size is within the margin. Agreement between methods doesn't show that they're right.", "quantities": [{"quantity": "the free-energy barrier at 25 °C, in kJ/mol, as the largest rise from the separate reactants, their complex or an intermediate", "methods_and_checks": ["Each cluster is a free molecule, whose name gives the bond that breaks after a dash, or as atoms 1 and 2 of its SMILES, and one step's rate isn't a film's etch rate. The functionals' values are def2-TZVPD single points by PySCF 2.15.1, in SMD water unless another continuum is named, on B3LYP-D4's structures, which a learned potential proposed, and with B3LYP-D4's vibrations. Any CCSD(T) is Psi4 1.11's DLPNO, with MP2's correction to the basis limit and ωB97M-V's solvation. The separate reactants are the cluster alone, and the etchant with its waters, each at 1 mol/L but for water, which is pure. Every method's barrier is along the path whose top is the lowest found by ωB97M-V, though it may start from a minimum beside that path, and every method's highest free energy is on that same path, which needn't be the lowest by the other methods. These calculations missed their check against measurements. ωB97M-V's barriers are 13 kJ/mol (17%) off on average for molecules in water, and order 49 of 53 clearly different pairs rightly, but its differences are about as far off as the measured ones are large. Against films' etch rates it's 27 kJ/mol (30%) off for Si, Ge and their compounds, and 44 (54%) too low for metals' oxides. It orders only 24 of 35 clear pairs of films rightly, and wrongly makes nitride faster than silica in dilute HF, and Ge slower than Si in H₂O₂.", {"for": ["Si(OH)₃–OSiH₃", "Si(OH)₃–CH₂SiH₃"], "about": "H₃O⁺ has to stay beside the bond, and one of its own few waters attacks, so its barrier is probably higher than in a bath. "}, "Water's own path also runs in such a bath, so a barrier above water's doesn't mean that this etchant slows the step."], "members": [{"member": "Si(OH)₃–OSiH₃", "note": "Associative.", "PBE0-D3(BJ)": 86.2, "r²SCAN-D4": 81.3, "LC-ωPBE-D3(BJ)": 86.9, "CCSD(T)": 91.8, "ωB97M-V in C-PCM": 84.5}, {"member": "Si(OH)₃–NHSiH₃", "note": "Associative.", "ωB97M-V": 42.5, "PBE0-D3(BJ)": 43.1, "r²SCAN-D4": 37.5, "LC-ωPBE-D3(BJ)": 47.5, "CCSD(T)": 48.2, "ωB97M-V in C-PCM": 43.0}, {"member": "Si(OH)₃–N(SiH₃)₂", "note": "Associative.", "ωB97M-V": 67.5, "PBE0-D3(BJ)": 74.0, "r²SCAN-D4": 71.9, "LC-ωPBE-D3(BJ)": 74.6, "CCSD(T)": 71.6, "ωB97M-V in C-PCM": 56.0}, {"member": "Si(OH)₃–CH₂SiH₃", "note": "Dissociative.", "PBE0-D3(BJ)": 153.4, "r²SCAN-D4": 146.1, "LC-ωPBE-D3(BJ)": 165.8, "CCSD(T)": 170.7, "ωB97M-V in C-PCM": 160.1}]}, {"quantity": "the path's highest free energy above the separate reactants at 25 °C, in kJ/mol", "methods_and_checks": ["Each cluster is a free molecule, whose name gives the bond that breaks after a dash, or as atoms 1 and 2 of its SMILES, and one step's rate isn't a film's etch rate. The functionals' values are def2-TZVPD single points by PySCF 2.15.1, in SMD water unless another continuum is named, on B3LYP-D4's structures, which a learned potential proposed, and with B3LYP-D4's vibrations. Any CCSD(T) is Psi4 1.11's DLPNO, with MP2's correction to the basis limit and ωB97M-V's solvation. The separate reactants are the cluster alone, and the etchant with its waters, each at 1 mol/L but for water, which is pure. Every method's barrier is along the path whose top is the lowest found by ωB97M-V, though it may start from a minimum beside that path, and every method's highest free energy is on that same path, which needn't be the lowest by the other methods. These calculations missed their check against measurements. ωB97M-V's barriers are 13 kJ/mol (17%) off on average for molecules in water, and order 49 of 53 clearly different pairs rightly, but its differences are about as far off as the measured ones are large. Against films' etch rates it's 27 kJ/mol (30%) off for Si, Ge and their compounds, and 44 (54%) too low for metals' oxides. It orders only 24 of 35 clear pairs of films rightly, and wrongly makes nitride faster than silica in dilute HF, and Ge slower than Si in H₂O₂.", {"for": ["Si(OH)₃–OSiH₃", "Si(OH)₃–CH₂SiH₃"], "about": "H₃O⁺ has to stay beside the bond, and one of its own few waters attacks, so its barrier is probably higher than in a bath. "}, "Water's own path also runs in such a bath, so a barrier above water's doesn't mean that this etchant slows the step."], "members": [{"member": "Si(OH)₃–OSiH₃", "PBE0-D3(BJ)": 86.2, "r²SCAN-D4": 81.3, "LC-ωPBE-D3(BJ)": 86.9, "CCSD(T)": 91.8, "ωB97M-V in C-PCM": 84.5}, {"member": "Si(OH)₃–NHSiH₃", "ωB97M-V": 42.5, "PBE0-D3(BJ)": 43.1, "r²SCAN-D4": 37.5, "LC-ωPBE-D3(BJ)": 47.5, "CCSD(T)": 48.2, "ωB97M-V in C-PCM": 43.0}, {"member": "Si(OH)₃–N(SiH₃)₂", "ωB97M-V": 67.5, "PBE0-D3(BJ)": 74.0, "r²SCAN-D4": 71.9, "LC-ωPBE-D3(BJ)": 74.6, "CCSD(T)": 71.6, "ωB97M-V in C-PCM": 56.0}, {"member": "Si(OH)₃–CH₂SiH₃", "PBE0-D3(BJ)": 153.4, "r²SCAN-D4": 146.1, "LC-ωPBE-D3(BJ)": 165.8, "CCSD(T)": 170.7, "ωB97M-V in C-PCM": 160.1}]}]}